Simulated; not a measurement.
{"solid": "VP2", "about": "A crystal that was calculated as a possible film or rival in conductors' atomic layer deposition. It may be unstable, or no solid at these temperatures. It was relaxed from a database's structure, with no shaking. No other forms were searched, so this needn't be the lowest or the usual one.", "method": "Plane-wave PAW DFT, with no Hubbard U or spin–orbit coupling. rev-vdW-DF2 made the structures, and the other functionals are single points on those. Each energy had a search for lower electronic states, and is extrapolated to no smearing. optB88-vdW is close kin to rev-vdW-DF2, so their agreement shows little, and RPBE has no dispersion, which leaves layered and molecular crystals strained or unbound. Every functional's thermal terms come from rev-vdW-DF2's harmonic phonons (by phonopy), at a fixed volume, with no electronic, magnetic or configurational entropy. Melting, sublimation and other changes of phase are ignored.", "lab_check": "This sort of solid hasn't been checked against measurements here.", "formation_in_eV_an_atom": {"from": "solid V and black phosphorus", "static_energy": {"rev-vdW-DF2": -0.66, "r²SCAN+rVV10": -0.689, "optB88-vdW": -0.603, "RPBE": -0.614}, "agreement_on_that": "The methods agree on the sign, and range over 0.09 eV an atom, or 13% of their mean.", "enthalpy_at_298_K": {"rev-vdW-DF2": -0.656, "r²SCAN+rVV10": -0.685, "optB88-vdW": -0.6, "RPBE": -0.61}, "free_energy_at_200_°C": {"rev-vdW-DF2": -0.62, "r²SCAN+rVV10": -0.65, "optB88-vdW": -0.564, "RPBE": -0.575}, "free_energy_at_300_°C": {"rev-vdW-DF2": -0.613, "r²SCAN+rVV10": -0.642, "optB88-vdW": -0.557, "RPBE": -0.567}, "free_energy_at_400_°C": {"rev-vdW-DF2": -0.605, "r²SCAN+rVV10": -0.634, "optB88-vdW": -0.549, "RPBE": -0.559}}, "in_rev-vdW-DF2": {"space_group": "C2/m (12)", "volume_in_Å³_an_atom": 13.67, "shortest_distances_in_Å": {"P–P": 2.228, "P–V": 2.419, "V–V": 2.773}, "structure": {"cell": {"a_Å": 4.509, "b_Å": 4.509, "c_Å": 7.149, "alpha": 117.351, "beta": 117.351, "gamma": 40.304}, "fractional_positions": "V 0.1566 0.1566 0.6978; V 0.8434 0.8434 0.3022; P 0.8578 0.8578 0.9697; P 0.1422 0.1422 0.0303; P 0.5989 0.5989 0.3991; P 0.4011 0.4011 0.6009"}, "phonons": {"atoms_in_the_supercell": 48, "highest_in_cm⁻¹_with_no_LO–TO_splitting": 462, "zero_point_energy_in_eV_an_atom": 0.056, "entropy_at_298_K_in_J/K_a_mole_of_formula_units": 56.7}}, "run_times": ["rev-vdW-DF2 relaxation of a crystal (6 atoms): 50 s on 16 vCPUs (Intel Xeon).", "rev-vdW-DF2 single point, with a search for lower electronic states (6 atoms): 34 s on 16 vCPUs (AMD EPYC).", "r²SCAN+rVV10 single point, with a search for lower electronic states (6 atoms): 37 s on 16 vCPUs (AMD EPYC).", "optB88-vdW single point, with a search for lower electronic states (6 atoms): 23 s on 16 vCPUs (AMD EPYC).", "RPBE single point, with a search for lower electronic states (6 atoms): 19 s on 16 vCPUs (AMD EPYC).", "rev-vdW-DF2 forces for phonopy's finite displacements, in the DFT code (48 atoms): 194 s on 16 vCPUs (AMD EPYC)."]}